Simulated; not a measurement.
{"property": "nucleation of a metal on a surface: a small cluster, flat against heaped", "metal": "Pd", "atoms": 2, "substrate": "bare wurtzite ZnO(10-10)", "series": ["Pd clusters on bare wurtzite ZnO(10-10), by the number of atoms", "Clusters of 2 atoms on bare wurtzite ZnO(10-10), by the metal", "Clusters of 2 Pd atoms, by the substrate"], "slab": "The slab was cut from the bulk crystal, with 4 bilayers, of which the lowest 2 are held. Its back is bare and relaxed. Its cell has 128 atoms.", "method": "Plane-wave PAW DFT, with a dipole correction, a 2×2 k-mesh shifted off Γ and 0.03 eV of Gaussian smearing, from which the energies are extrapolated to none. r²SCAN+rVV10 (cutoff 570 eV) chose the structures. PBEsol (510 eV) and rev-vdW-DF2 (510 eV) relaxed those again wherever they give a value, with no wider search. All are on r²SCAN+rVV10's lattice. HSE06+D3(BJ) (510 eV) gives single points on r²SCAN+rVV10's structures. In the DFT code each final energy had a search for lower electronic states with collinear spins, which doesn't try every magnetic order. There is no spin–orbit, zero-point or thermal term, and no vibrations were calculated. The free atom is in each method's lowest state, which needn't be the real atom's.", "search": "The learned potentials PET-MAD-S v1.6.0 and PET-OMat-S v1.0.0 (with D3) and a third one relaxed 350 random, grown and altered starts, and any that split or came within 4.3 Å of its periodic image was dropped. r²SCAN+rVV10 at 450 eV on a 1×1 k-mesh shifted off Γ began to relax 8 of their low structures, and went on with 1, of which 1 had the full settings. A potential also chose some of the relaxations' steps, but every structure here ends on DFT's own forces (at most 0.06 eV/Å, or 0.08 in the other relaxed methods).", "definitions": "A cluster is heaped if an atom sits on top of others, or stands over 1.2 Å above one and clearly further from the slab, so an upright one counts. Any other is called flat, and can be tilted, puckered or even three-dimensional. Either may be a saddle. One under which a bond of the slab has parted counts apart, as reacted. Reactions, alloying and defects weren't searched for. But for their difference, the energies are of the lower of flat and heaped, and a positive binding is a gain.", "known_errors": "This method missed our own marks against measurements. In r²SCAN+rVV10, dimers' binding on metals had a median error of 47% (0.09 eV; always guessing the measured median gives 34%), too strong in 6 of 14, with the right sign in 10 of 11 changes over 0.1 eV. Lone atoms' binding, nearly all on metals, had a median error of 26% (0.53 eV; always guessing the measured median gives 15%), too strong in 21 of 26, with the right sign in 48 of 62 changes over 0.1 eV. Whether the flat cluster of six is the lower gave the observed wetting in 50 of 59 pairs, and wrongly said 'wets' in 9 and 'does not wet' in 0, while guessing that metals alone are wetted gets 50. No nitride, silica or passivated face was among these. A search of twice the effort from another seed, on 25 random pairs of this sort, ended over 0.1 eV lower for 8 of 129 structures and as much higher for 1 (by at most 1.2 eV, or 11% of that one's binding against free atoms). It found 6 forms that the first hadn't, and missed 3. With a denser mesh (and a metal one layer thicker) or a wider sheet, the binding per atom of 12 clusters of four against free atoms moved by at most 0.09 eV (2%). Heaped less flat moved by at most 0.11 eV (10% of its mean size), but for one case whose new search missed the lowest heap, by 2.0 eV.", "doubts": ["Bulk Pd is magnetic in r²SCAN+rVV10, which the real metal isn't."], "energies_eV": {"binding per atom, against lone adatoms": {"r²SCAN+rVV10": 0.35, "PBEsol": 0.32, "rev-vdW-DF2": 0.25, "HSE06+D3(BJ)": 0.24}, "binding of the last atom, against a lone adatom": {"r²SCAN+rVV10": 0.7, "PBEsol": 0.63, "rev-vdW-DF2": 0.51, "HSE06+D3(BJ)": 0.48}, "energy per atom over the bulk metal": {"r²SCAN+rVV10": 1.87, "PBEsol": 2.06, "rev-vdW-DF2": 1.81}, "binding per atom, against free atoms": {"r²SCAN+rVV10": 2.57, "PBEsol": 2.38, "rev-vdW-DF2": 2.21, "HSE06+D3(BJ)": 1.99}}, "agreement_on_the_sign": {"binding per atom, against lone adatoms": "all 4 methods agree"}, "forms_not_found": {"heaped": "The potentials' search gave no heaped structure, so DFT tried none."}, "structures_in_r²SCAN+rVV10": {"surface_cell_ang": [[12.9, 0.0], [0.0, 10.39]], "flat": {"shape": "a line", "raised_atoms": 0, "distances_between_neighbours_ang": [2.52], "each_atom's_nearest_in_the_slab_ang": ["O 2.12", "O 2.12"], "heights_over_the_clean_slab's_highest_atom_but_H_ang": [1.61, 1.61], "largest_move_of_a_slab_atom_but_H_ang": 0.38, "bader_charge_e": 0.16, "atoms'_Hirshfeld_moments_muB": [-0.8, -0.8], "moment_of_the_cell_muB": -2.0, "highest_filled_and_lowest_empty_level_on_the_mesh_from_the_vacuum_eV": [-4.9, -4.21], "binding_within_the_cluster_lifted_off_and_frozen_eV": 1.55, "binding_of_that_frozen_cluster_to_the_slab_eV": 3.59, "distance_to_its_periodic_image_ang": 10.4, "atoms_from_its_middle_ang": ["Pd -1.26 0.00 0.00", "Pd 1.26 0.00 0.00"], "nearest_slab_atoms_ang": ["O -1.61 -1.34 -1.61", "O 1.61 -1.34 -1.61", "Zn -1.54 1.93 -1.61", "Zn 1.54 1.94 -1.61", "Zn 0.00 -0.64 -2.55", "O 0.00 1.29 -2.68", "Zn -3.27 -0.67 -2.47", "Zn 3.27 -0.67 -2.47"]}}, "states_in_HSE06+D3(BJ)": {"flat": {"moment_of_the_cell_muB": -2.0, "highest_filled_and_lowest_empty_level_on_the_mesh_from_the_vacuum_eV": [-4.99, -3.59]}, "clean slab": {"band_edges_from_the_vacuum_on_a_2x2_mesh_through_Gamma_eV": [-6.7, -4.17]}}, "lone_adatom": {"binding_against_the_free_atom_eV": {"r²SCAN+rVV10": 2.22, "PBEsol": 2.07, "rev-vdW-DF2": 1.96, "HSE06+D3(BJ)": 1.76}, "in_r²SCAN+rVV10": {"each_atom's_nearest_in_the_slab_ang": ["O 2.05"], "heights_over_the_clean_slab's_highest_atom_but_H_ang": [1.57], "largest_move_of_a_slab_atom_but_H_ang": 0.38, "bader_charge_e": 0.07, "atoms'_Hirshfeld_moments_muB": [0.0], "moment_of_the_cell_muB": 0.0, "highest_filled_and_lowest_empty_level_on_the_mesh_from_the_vacuum_eV": [-5.11, -3.96]}}, "free_atom's_unpaired_electrons": {"r²SCAN+rVV10": 0.0, "PBEsol": 0.0, "rev-vdW-DF2": 0.0, "HSE06+D3(BJ)": 0.0}, "bulk_metal_cohesive_energy_eV": {"r²SCAN+rVV10": 4.44, "PBEsol": 4.44, "rev-vdW-DF2": 4.02}, "clean_slab_in_r²SCAN+rVV10": {"band_edges_from_the_vacuum_on_a_2x2_mesh_through_Gamma_eV": [-5.91, -4.65]}, "run_times": ["relaxations with a learned potential, and not DFT, 5 runs (129 to 130 atoms): 1 to 10 s each on one shared H100.", "search for a cluster's structures on the learned potential PET-MAD-S v1.6.0, 2 runs (129 to 130 atoms): 196 to 496 s each on 8 vCPUs (AMD EPYC).", "search for a cluster's structures on the learned potential PET-OMat-S v1.0.0, 2 runs (129 to 130 atoms): 130 to 390 s each on 8 vCPUs (AMD EPYC, Intel Xeon).", "r²SCAN+rVV10 points of a first look at a cluster, in the DFT code, 9 runs (129 to 130 atoms): 160 to 979 s each on 8 vCPUs (AMD EPYC, AMD EPYC 9755, Intel Xeon).", "r²SCAN+rVV10 points of a first look at a cluster (first steps chosen on PET-MAD-S v1.6.0, corrected to them), in the DFT code, 5 runs (129 to 130 atoms): 254 to 1,649 s each on 8 vCPUs (AMD EPYC, AMD EPYC 9755, Intel Xeon).", "r²SCAN+rVV10 points of a first look at a cluster (first steps chosen on PET-OMat-S v1.0.0, corrected to them), in the DFT code, 2 runs (129 to 130 atoms): 227 to 331 s each on 8 vCPUs (AMD EPYC 9755).", "r²SCAN+rVV10 points that relax a cluster, in the DFT code (130 atoms): 299 s on 8 vCPUs (Intel Xeon).", "r²SCAN+rVV10 points that relax a cluster, with the search for lower states, in the DFT code (130 atoms): 1,467 s on 16 vCPUs (AMD EPYC).", "PBEsol points that relax a cluster, with the search for lower states, in the DFT code (130 atoms): 1,934 s on 16 vCPUs (Intel Xeon).", "rev-vdW-DF2 points that relax a cluster, with the search for lower states, in the DFT code (130 atoms): 810 s on 16 vCPUs (Intel Xeon).", "HSE06+D3(BJ) single point of a cluster on its slab, with the search for lower states, in the DFT code, 2 runs (129 to 130 atoms): 1,901 to 2,609 s each on 32 vCPUs (AMD EPYC).", "r²SCAN+rVV10 single points of a cluster lifted off its slab, with the search for lower states, in the DFT code (2 atoms): 84 s on 8 vCPUs (Intel Xeon).", "r²SCAN+rVV10 relaxation of a clean slab (128 atoms): 218 s on 16 vCPUs (AMD EPYC).", "test of whether clusters break a slab's bonds, on the learned potential PET-MAD-S v1.6.0 (132 atoms): 253 s on 4 vCPUs (AMD EPYC).", "test of whether clusters break a slab's bonds, on the learned potential PET-OMat-S v1.0.0 (132 atoms): 174 s on 4 vCPUs (AMD EPYC).", "drawing of a cluster's random starts, 14 runs (129 to 134 atoms): 2 to 4 s each on 4 vCPUs (AMD EPYC, Intel Xeon).", "r²SCAN+rVV10 points that relax a cluster (first steps chosen on PET-MAD-S v1.6.0, corrected to them), in the DFT code, 3 runs (129 atoms): 60 to 254 s each on 8 vCPUs (AMD EPYC, Intel Xeon).", "r²SCAN+rVV10 points that relax a cluster, with the search for lower states (first steps chosen on PET-MAD-S v1.6.0, corrected to them), in the DFT code (129 atoms): 1,341 s on 16 vCPUs (Intel Xeon).", "PBEsol relaxation of a clean slab, 2 runs (128 atoms): 20 to 244 s each on 16 vCPUs (AMD EPYC).", "PBEsol points that relax a cluster, with the search for lower states (first steps chosen on PET-MAD-S v1.6.0, corrected to them), in the DFT code (129 atoms): 633 s on 16 vCPUs (Intel Xeon).", "rev-vdW-DF2 relaxation of a clean slab, 2 runs (128 atoms): 34 to 273 s each on 16 vCPUs (AMD EPYC).", "rev-vdW-DF2 points that relax a cluster, with the search for lower states (first steps chosen on PET-MAD-S v1.6.0, corrected to them), in the DFT code (129 atoms): 266 s on 16 vCPUs (AMD EPYC).", "r²SCAN+rVV10 single point of a clean slab, with the search for lower states, in the DFT code (128 atoms): 152 s on 16 vCPUs (AMD EPYC).", "r²SCAN+rVV10 states of a free atom in the DFT code (1 atoms): 141 s on 8 vCPUs (AMD EPYC).", "r²SCAN+rVV10 relaxation of a bulk metal in the DFT code (1 atoms): 12 s on 8 vCPUs (AMD EPYC).", "r²SCAN+rVV10 single point of a clean slab, for its band edges, in the DFT code (128 atoms): 11 s on one H200.", "PBEsol single point of a clean slab, with the search for lower states, in the DFT code (128 atoms): 90 s on 16 vCPUs (AMD EPYC).", "PBEsol states of a free atom in the DFT code (1 atoms): 21 s on 8 vCPUs (AMD EPYC).", "PBEsol relaxation of a bulk metal in the DFT code (1 atoms): 9 s on 8 vCPUs (AMD EPYC).", "rev-vdW-DF2 single point of a clean slab, with the search for lower states, in the DFT code (128 atoms): 140 s on 16 vCPUs (AMD EPYC).", "rev-vdW-DF2 states of a free atom in the DFT code (1 atoms): 38 s on 8 vCPUs (AMD EPYC).", "rev-vdW-DF2 relaxation of a bulk metal in the DFT code (1 atoms): 10 s on 8 vCPUs (AMD EPYC).", "HSE06+D3(BJ) single point of a clean slab, with the search for lower states, in the DFT code (128 atoms): 55 s on one H200.", "HSE06+D3(BJ) states of a free atom in the DFT code (1 atoms): 50 s on 8 vCPUs (Intel Xeon).", "HSE06+D3(BJ) single point of a clean slab, for its band edges, in the DFT code (128 atoms): 12 s on one H200."]}